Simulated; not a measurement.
{"material": "Pnma LaYO₃(110) on I-42d MgSiAs₂(100)", "family": "junctions of semiconductors and insulators", "design": {"substrate": "MgSiAs2", "film": "LaYO3", "fit": 1}, "method": "One abrupt interface between two stoichiometric slabs in vacuum, at 0 K, with the film strained to the substrate. Indices are on the axes of each space group's standard setting. Each crystal was relaxed beforehand in r²SCAN+rVV10 in VASP. The learned potential PET-MAD ranked its faces and endings, and with D3 chose the arrangement, and but for magnetic metals and some other magnets set the film's thinning and inner displacements and each slab's far face, which DFT holds as they are. r²SCAN+rVV10 in our DFT code (PAW, 480 eV, dipole correction) relaxed up to 6 Å on each side of the interface, and the same atoms of each slab alone, for up to three pairs of endings. The values are those of the pair with the highest work of separation less the cost of its two cuts, which is the potential's less what the bare slabs gain in DFT. Band edges are those of the unstrained bulk crystals in HSE06, plus any spin–orbit shift from r²SCAN in VASP, lined up by the atoms' potentials in each slab's middle, and followed to the interface along any field there.", "check_against_measurements": {"summary": "The valence offsets were compared with published measurements on 103 pairs, whatever face was measured, and the conduction offsets on 40, many of them derived from measured gaps. They were 0.91 and 0.93 eV off (root mean square). Half of the valence offsets were within 0.38 eV, but 19 missed by over 1 eV, and the worst by 3.9 eV. Sorted afterwards, those with a face that is said to be made neutral by a partly filled plane, or with a warning of a field, did no better than predicting no change, and those with a gap of over 6 eV were about 1.2 eV off. The work and the dipole are unchecked. About a fifth of the library was added after this comparison: most of its magnets, ordered alloys and semimetals, every crystal of over 24 atoms, and those with Pr, Nd or a noble gas.", "properties": {"valence offset": {"bar": "missed, with a mean error in a change of 0.92 eV, against a bar of 0.35 and 1.76 for predicting no change", "least_change_taken_as_resolved": "0.95 eV"}, "conduction offset": {"bar": "missed, with a mean error in a change of 0.70 eV, against a bar of 0.35 and 1.42 for predicting no change", "least_change_taken_as_resolved": "0.95 eV"}}}, "warnings": ["Nothing tests how far the two crystals would react in time, or whether this interface could be grown. Other faces, endings or oxygen contents can give very different values."], "caution": "Some of these results are doubtful; see the notes after them.", "substrate": {"formula": "MgSiAs2", "space_group": "I-42d", "lattice_lengths_A": [5.901, 5.901, 10.67], "face": "(100)", "cells_in_the_ending": 1, "outer_planes_before_relaxing": "As₂, Mg₂Si₂ at 1.5 Å, As₃ at 2.9 Å (the cut goes through a plane of As₄, and leaves it partly filled, with As₂)", "on_the_relaxed_bare_face": "each element's outermost atom lies at a depth of 0.0 Å for As, 1.6 Å for Si and 1.7 Å for Mg", "hse06_gap_eV": 1.76, "r2scan_rvv10_gap_without_spin_orbit_coupling_eV": 1.47, "spin_orbit_coupling_included": true, "bare_ionisation_energy_eV": 5.53, "bare_electron_affinity_eV": 3.77}, "film": {"formula": "LaYO3", "space_group": "Pnma", "lattice_lengths_A": [6.075, 8.487, 5.868], "face": "(110)", "cells_in_the_ending": 1, "outer_planes_before_relaxing": "La, O₂ at 0.4 Å, O at 0.9 Å, Y₂ at 1.5 Å (the cut goes through a plane of LaO₃, and leaves it partly filled, with O₂)", "on_the_relaxed_bare_face": "each element's outermost atom lies at a depth of 0.0 Å for La, 0.2 Å for O and 1.3 Å for Y", "note": "The lattice lengths are the unstrained crystal's, and the bare levels the strained film's.", "hse06_gap_eV": 6.36, "r2scan_rvv10_gap_without_spin_orbit_coupling_eV": 4.99, "spin_orbit_coupling_included": true, "bare_ionisation_energy_eV": 5.34, "bare_electron_affinity_eV": -1.01}, "fit": "1 cell of LaYO₃(110) on 1 of MgSiAs₂(100), with [001] along [010], in 63.0 Å² and 144 atoms; the film is strained by +2.2% and +0.6% in the plane and −0.9% along its normal", "values": {"valence_offset_eV": -2.6, "conduction_offset_eV": 2.0, "work_of_separation_J_per_m2": 2.17, "shortest_distance_across_A": 1.66, "interface_dipole_eV": -2.78, "alignment": "straddling (type I), with the lower conduction edge in MgSiAs₂ and the higher valence edge in MgSiAs₂"}, "standard_errors": {}, "definitions": {"valence_offset_eV": "The film's valence edge less the substrate's.", "conduction_offset_eV": "The film's conduction edge less the substrate's.", "work_of_separation_J_per_m2": "The energy to part the interface into two relaxed slabs, with the film still strained.", "shortest_distance_across_A": "The shortest distance between an atom of the substrate and one of the film.", "interface_dipole_eV": "How far joining raises the film's levels against the substrate's, from where a common vacuum level puts them."}, "search": ["the learned potential PET-MAD, with D3's dispersion, relaxed 64 placings of 2 pairs of endings, and has a work of separation of 2.25 J/m² for this one", "MgSiAs₂ ends, before relaxing and in one cell of its face, in As₂, Mg₂Si₂ at 1.5 Å, As₃ at 2.9 Å (the cut goes through a plane of As₄, and leaves it partly filled, with As₂)", "LaYO₃ ends, before relaxing and in one cell of its face, in La, O₂ at 0.4 Å, O at 0.9 Å, Y₂ at 1.5 Å (the cut goes through a plane of LaO₃, and leaves it partly filled, with O₂)"], "other_endings": ["in the same DFT with MgSiAs₂ ending in MgSi, As₃ at 1.4 Å, As at 1.7 Å, Mg₂Si₂ at 3.0 Å (the cut goes through a plane of Mg₂Si₂, and leaves it partly filled, with MgSi), which ranks 0.27 J/m² behind: valence offset −2.94 eV, conduction offset +1.66 eV, dipole −2.89 eV and work of separation 1.95 J/m², with a bare ionisation energy of 5.30 eV for MgSiAs₂ and O–Si nearest across (its joined cell's furthest atom, of Mg, moved 1.29 Å; less sure, for a rearranged joined cell and a rearranged bare slab)"], "bonding": "shortest distance across 1.66 Å (O–Si, the film's atom first); contacts within 1.17 times their covalent radii and 0.7 Å of both atoms' shortest: O–Si 1.6 per nm² at 1.66 Å, O–Mg 4.8 per nm² at 1.96–1.99 Å, Y–As 6.4 per nm² at 2.95–3.48 Å, La–As 4.8 per nm² at 3.23–3.33 Å", "structure": {"cell_A": [[5.901, 0.0, 0.0], [0.0, 10.67, 0.0], [0.0, 0.0, 57.6]], "symbols": "As As Mg Mg Si Si As As As As Mg Mg Si Si As As As As Mg Mg Si Si As As As As Mg Mg Si Si As As As As Mg Mg Si Si As As As As Mg Mg Si Si As As As As Mg Mg Si Si As As As As Mg Mg Si Si As As La O O O Y Y O O La O O La O O Y Y O O La O O La O O Y Y O O La O O La O O Y Y O O La O O La O O Y Y O O La O O La O O Y Y O O La O O La O O Y Y O O La O O La O O Y Y O O O La", "substrate_atoms": 64, "positions_from_the_learned_potential_A": [[1.78, 7.58, 7.19], [3.78, 9.16, 7.44], [2.56, 5.86, 8.95], [0.6, 1.8, 9.13], [2.55, 0.05, 8.81], [5.88, 8.21, 8.76], [1.26, 9.43, 10.32], [4.12, 1.33, 10.1], [4.72, 6.59, 10.1], [1.46, 3.97, 10.39], [5.72, 0.16, 11.84], [3.0, 7.98, 11.68], [5.89, 5.32, 11.69], [2.98, 2.68, 11.67], [4.43, 4.0, 12.97], [1.26, 6.67, 13.18], [1.69, 1.33, 13.18], [4.43, 9.34, 13.39], [2.95, 5.33, 14.65], [0.0, 2.67, 14.65], [2.95, 0.0, 14.65], [0.0, 8.0, 14.65], [1.48, 9.34, 15.92], [4.21, 1.33, 16.13], [4.64, 6.67, 16.13], [1.48, 4.0, 16.34], [0.0, 0.0, 17.61], [2.95, 8.0, 17.61], [0.0, 5.33, 17.61], [2.95, 2.67, 17.61], [4.43, 4.0, 18.87], [1.26, 6.67, 19.08], [1.69, 1.33, 19.08], [4.43, 9.34, 19.29], [2.95, 5.33, 20.56], [0.0, 2.67, 20.56], [2.95, 0.0, 20.56], [0.0, 8.0, 20.56], [1.48, 9.34, 21.82], [4.21, 1.33, 22.03], [4.64, 6.67, 22.03], [1.48, 4.0, 22.24], [0.0, 0.0, 23.51], [2.95, 8.0, 23.51], [0.0, 5.33, 23.51], [2.95, 2.67, 23.51], [4.43, 4.0, 24.77], [1.26, 6.67, 24.98], [1.69, 1.33, 24.98], [4.49, 9.25, 25.2], [3.07, 5.5, 26.54], [0.02, 2.71, 26.38], [2.97, 10.62, 26.37], [0.02, 7.91, 26.55], [1.58, 9.24, 27.68], [4.18, 1.39, 27.74], [4.71, 6.76, 28.28], [1.54, 3.99, 28.0], [0.11, 0.21, 29.04], [3.05, 9.57, 29.88], [0.09, 5.06, 29.44], [2.89, 2.6, 29.29], [4.4, 3.8, 30.6], [1.89, 1.13, 30.76], [2.4, 6.46, 50.41], [1.43, 4.41, 50.1], [4.54, 6.14, 49.99], [3.15, 8.65, 49.73], [5.16, 8.11, 49.04], [2.36, 2.8, 49.02], [1.15, 6.84, 48.51], [0.17, 9.92, 48.16], [5.57, 4.78, 48.29], [3.32, 1.14, 47.92], [0.64, 2.58, 47.83], [2.39, 9.6, 47.74], [3.23, 4.25, 47.69], [4.22, 7.44, 47.26], [2.4, 6.24, 46.65], [5.29, 0.92, 46.85], [0.64, 5.01, 46.11], [1.65, 8.21, 45.77], [2.28, 2.76, 45.7], [4.22, 10.03, 45.56], [1.17, 0.69, 45.41], [5.25, 7.92, 45.22], [4.56, 2.46, 45.21], [3.58, 5.72, 44.9], [5.35, 4.46, 44.28], [2.39, 9.8, 44.28], [1.21, 3.2, 43.67], [0.22, 6.44, 43.36], [5.46, 1.05, 43.3], [3.53, 8.2, 43.13], [0.58, 9.59, 42.98], [2.5, 6.07, 42.81], [3.17, 0.67, 42.76], [4.16, 3.92, 42.45], [2.39, 2.65, 41.84], [5.34, 7.99, 41.83], [0.63, 1.4, 41.22], [1.62, 4.64, 40.91], [2.28, 9.91, 40.85], [4.21, 6.4, 40.68], [1.26, 7.78, 40.53], [5.24, 4.26, 40.37], [4.57, 9.54, 40.31], [3.58, 2.11, 40.0], [5.35, 0.85, 39.39], [2.39, 6.18, 39.39], [1.21, 10.26, 38.77], [0.22, 2.83, 38.46], [5.46, 8.1, 38.41], [3.53, 4.59, 38.24], [0.58, 5.97, 38.09], [2.5, 2.45, 37.92], [3.17, 7.73, 37.87], [4.16, 0.3, 37.55], [2.39, 9.71, 36.94], [5.34, 4.38, 36.94], [0.66, 8.48, 36.27], [1.63, 0.95, 35.88], [2.34, 6.27, 35.85], [4.05, 2.85, 35.87], [1.17, 4.2, 35.58], [5.19, 0.82, 35.49], [4.68, 5.98, 35.44], [3.55, 9.01, 35.12], [5.36, 7.92, 34.53], [2.3, 2.62, 34.37], [1.43, 6.98, 33.71], [0.01, 9.75, 33.13], [5.37, 4.59, 33.56], [3.62, 0.94, 33.59], [0.21, 2.31, 33.55], [2.35, 9.66, 33.28], [3.07, 4.5, 33.45], [4.62, 6.89, 32.61], [2.67, 6.12, 32.03], [5.13, 1.05, 32.03], [0.85, 5.74, 30.74], [2.34, 8.35, 31.27], [4.88, 10.04, 30.42], [5.88, 8.06, 31.06]], "relaxed_positions_A": [[1.78, 7.58, 7.19], [3.78, 9.16, 7.44], [2.56, 5.86, 8.95], [0.6, 1.8, 9.13], [2.55, 0.05, 8.81], [5.88, 8.21, 8.76], [1.26, 9.43, 10.32], [4.12, 1.33, 10.1], [4.72, 6.59, 10.1], [1.46, 3.97, 10.39], [5.72, 0.16, 11.84], [3.0, 7.98, 11.68], [5.89, 5.32, 11.69], [2.98, 2.68, 11.67], [4.43, 4.0, 12.97], [1.26, 6.67, 13.18], [1.69, 1.33, 13.18], [4.43, 9.34, 13.39], [2.95, 5.33, 14.65], [0.0, 2.67, 14.65], [2.95, 0.0, 14.65], [0.0, 8.0, 14.65], [1.48, 9.34, 15.92], [4.21, 1.33, 16.13], [4.64, 6.67, 16.13], [1.48, 4.0, 16.34], [0.0, 0.0, 17.61], [2.95, 8.0, 17.61], [0.0, 5.33, 17.61], [2.95, 2.67, 17.61], [4.43, 4.0, 18.87], [1.26, 6.67, 19.08], [1.69, 1.33, 19.08], [4.43, 9.34, 19.29], [2.95, 5.33, 20.56], [0.0, 2.67, 20.56], [2.95, 0.0, 20.56], [0.0, 8.0, 20.56], [1.48, 9.34, 21.82], [4.21, 1.33, 22.03], [4.64, 6.67, 22.03], [1.48, 4.0, 22.24], [0.0, 0.0, 23.51], [2.95, 8.0, 23.51], [0.0, 5.33, 23.51], [2.95, 2.67, 23.51], [4.43, 4.0, 24.77], [1.26, 6.67, 24.98], [1.69, 1.33, 24.98], [4.49, 9.26, 25.21], [3.09, 5.52, 26.54], [0.04, 2.72, 26.38], [2.97, 10.63, 26.38], [0.02, 7.92, 26.55], [1.6, 9.22, 27.69], [4.19, 1.4, 27.74], [4.72, 6.78, 28.29], [1.55, 4.02, 28.01], [0.12, 0.2, 29.04], [3.07, 9.56, 29.88], [0.1, 5.08, 29.46], [2.9, 2.6, 29.29], [4.4, 3.81, 30.6], [1.9, 1.14, 30.76], [2.42, 6.46, 50.43], [1.46, 4.4, 50.12], [4.56, 6.13, 50.0], [3.17, 8.65, 49.75], [5.18, 8.1, 49.06], [2.38, 2.8, 49.03], [1.17, 6.84, 48.53], [0.19, 9.91, 48.18], [5.59, 4.77, 48.3], [3.34, 1.13, 47.93], [0.66, 2.57, 47.84], [2.41, 9.6, 47.76], [3.26, 4.24, 47.7], [4.24, 7.44, 47.28], [2.42, 6.24, 46.67], [5.31, 0.92, 46.87], [0.67, 5.01, 46.13], [1.67, 8.21, 45.78], [2.3, 2.76, 45.72], [4.24, 10.02, 45.58], [1.19, 0.68, 45.42], [5.27, 7.92, 45.24], [4.59, 2.46, 45.22], [3.6, 5.72, 44.91], [5.37, 4.46, 44.3], [2.42, 9.79, 44.3], [1.23, 3.2, 43.68], [0.24, 6.44, 43.37], [5.48, 1.04, 43.32], [3.55, 8.2, 43.15], [0.6, 9.58, 43.0], [2.52, 6.06, 42.83], [3.2, 0.67, 42.78], [4.18, 3.91, 42.46], [2.42, 2.65, 41.85], [5.37, 7.99, 41.85], [0.65, 1.39, 41.23], [1.64, 4.63, 40.92], [2.31, 9.91, 40.87], [4.23, 6.39, 40.7], [1.28, 7.77, 40.55], [5.26, 4.26, 40.38], [4.59, 9.53, 40.33], [3.6, 2.1, 40.02], [5.37, 0.84, 39.4], [2.42, 6.18, 39.4], [1.23, 10.25, 38.79], [0.24, 2.82, 38.47], [5.48, 8.1, 38.42], [3.55, 4.58, 38.25], [0.6, 5.97, 38.1], [2.52, 2.45, 37.93], [3.2, 7.72, 37.88], [4.18, 0.3, 37.57], [2.42, 9.7, 36.95], [5.37, 4.37, 36.95], [0.67, 8.51, 36.29], [1.65, 0.94, 35.89], [2.37, 6.25, 35.85], [4.07, 2.85, 35.89], [1.22, 4.18, 35.65], [5.21, 0.81, 35.48], [4.72, 5.99, 35.48], [3.57, 9.02, 35.14], [5.38, 7.94, 34.55], [2.32, 2.63, 34.39], [1.4, 6.94, 33.72], [0.03, 9.78, 33.19], [5.39, 4.62, 33.56], [3.64, 0.97, 33.59], [0.23, 2.34, 33.57], [2.38, 9.68, 33.28], [3.08, 4.53, 33.49], [4.6, 6.94, 32.65], [2.67, 6.13, 32.04], [5.14, 1.08, 32.02], [0.86, 5.74, 30.77], [2.35, 8.34, 31.29], [4.89, 10.04, 30.44], [5.89, 8.07, 31.09]], "largest_force_eV_per_A": 0.013}, "notes_on_the_results": {"known_limit": "Our DFT code often warns that a k-mesh, which is shifted off Γ, lacks the crystal's symmetry. For 107 bulk crystals with that warning, the HSE06 gaps were within 0.1 eV of VASP's. Its effect on the slabs is untested. ", "warnings": ["MgSiAs₂'s bare levels, and so the dipole, are those of its partly filled plane, and may be far from a real surface's. So may the line-up, where the crystals hardly bond.", "LaYO₃'s bare levels, and so the dipole, are those of its partly filled plane, and may be far from a real surface's. So may the line-up, where the crystals hardly bond.", "The joined cell has rearranged, moving an atom of Mg in MgSiAs₂ by 1.6 Å, and another search could end elsewhere."]}, "run_times": ["structure search with the learned potential PET-MAD and D3 (144 atoms): 544 s on 16 vCPUs (AMD EPYC).", "r²SCAN+rVV10 potentials and edges of a bulk crystal in our DFT code, 2 runs (8 to 20 atoms): 8 to 14 s each on 16 vCPUs (AMD EPYC, Intel Xeon).", "HSE06 band edges of a bulk crystal in our DFT code (8 atoms): 16 s on 16 vCPUs (AMD EPYC).", "HSE06 band edges of a bulk crystal in our DFT code (20 atoms): 29 s on 60 vCPUs (AMD EPYC).", "r²SCAN+rVV10 relaxation of a slab in our DFT code, 5 runs (64 to 144 atoms): 101 to 962 s each on 16 vCPUs (AMD EPYC, Intel Xeon).", "r²SCAN+rVV10 single point of a slab in our DFT code, 5 runs (64 to 144 atoms): 45 to 230 s each on 16 vCPUs (AMD EPYC, Intel Xeon)."]}